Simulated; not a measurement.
{"formula": "NaB12CP", "space_group": "Ima2", "property": "orbital make-up of the electronic states", "method": {"name": "r²SCAN, with Löwdin's projections of the states", "program": "our DFT code", "known_error": "In our tests on 61 crystals, our DFT code and VASP agreed within 0.05 eV on a centre and 1 point on a share nine times in ten, but another choice of orbitals often changes a share by 10 to 60% of itself, and typically moves a centre by 0.1 eV, or by 0.3 for an early metal's d and 0.7 for a metal's p."}, "notes": ["Our DFT code projects the states on free atoms' orbitals, made orthogonal by Löwdin's method, and our own script averages over energy, so counts and shares are approximate.", "A shell's centre is the mean energy of the middle 80% of its filled states, over all its element's atoms, and its marks are the means around their 10% and 90% points. Its count includes its share of the bonds, so a formally empty shell has one too.", "Energies are from the valence-band top, and states are counted down to −17 eV. A shell may have gaps between its marks, so its centre is a mean and needn't be a level. Weight in a distant band can pull a mark far out, and the centre too.", "The shares of the highest filled and the lowest empty state are means over any states that are degenerate with them. Those within 0.3 eV can differ, since a flatter band nearby can outweigh that state.", "The rest of the states lies in shells that aren't named, such as most elements' outer s, or in no orbital, as between the atoms. Most metals' empty p shells aren't projected on, so their neighbours' counts and shares take in part of that weight.", "The remaining notes are on the crystal's structure and ground state.", "The gap in r²SCAN is typically 20 to 30% too narrow, by our tests."], "structure": {"cell": {"a": 5.754, "b": 8.201, "c": 10.252}, "sites": [["Na", "4b", 0.25, 0.0877, 0], ["B", "4b", 0.25, 0.5717, 0.1528], ["B", "4b", 0.25, 0.5934, 0.8315], ["B", "4b", 0.25, 0.7153, 0.4103], ["B", "4b", 0.25, 0.726, 0.5764], ["B", "8c", 0.0067, 0.1968, 0.6612], ["B", "8c", 0.0067, 0.713, 0.8225], ["B", "8c", 0.0871, 0.5918, 0.6847], ["B", "8c", 0.0908, 0.5838, 0.3025], ["C", "4b", 0.25, 0.1198, 0.5969], ["P", "4b", 0.25, 0.115, 0.4134]], "relaxed_in": "r²SCAN", "starting_structure": "a guess, made by putting other elements into another crystal's structure, and relaxing or resizing it with learned potentials"}, "values": {"filled_shells": {"B 2p": {"electrons_per_atom": 2.4, "centre_eV": null, "lower_mark_eV": null, "upper_mark_eV": -1.2}, "C 2p": {"electrons_per_atom": 3.4, "centre_eV": -3.96, "lower_mark_eV": -8.5, "upper_mark_eV": -1.3}, "P 3p": {"electrons_per_atom": 3.1, "centre_eV": -4.36, "lower_mark_eV": -9.7, "upper_mark_eV": -1.4}}, "shares_within_0.3_eV_of_the_valence_band_top_percent": {"B 2p": 78, "C 2p": 10, "P 3p": 8, "the rest": 4}, "shares_within_0.3_eV_of_the_conduction_band_bottom_percent": {"B 2p": 79, "P 3p": 3, "C 2p": 1, "the rest": 17}, "shares_of_the_highest_filled_state_percent": {"B 2p": 78, "C 2p": 10, "P 3p": 8, "the rest": 4}, "shares_of_the_lowest_empty_state_percent": {"B 2p": 84, "P 3p": 1, "the rest": 15}}, "ground_state": {"method": "r²SCAN", "program": "our DFT code", "energy_above_hull_meV_per_atom": 0, "magnetic_order": "none"}, "notes_on_the_results": {"notes": ["Part of B 2p lies far down, among the s bands, which pull its lower mark down to −11.5 eV, and can pull its centre too, which comes out at −4.75 eV, so neither is given as a value."]}, "run_times": {"this_property": ["Our DFT code, r²SCAN single point with density of states (30 atoms, 6×6×6 k-mesh, 12×12×12 k-mesh for the density of states): 3.4 min on 16 vCPUs (Intel Xeon)."]}}